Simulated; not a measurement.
{"material": "R3m BaTiO₃(11-20) on Pm-3m SrZrO₃(110)", "family": "junctions of semiconductors and insulators", "design": {"substrate": "SrZrO3 Pm-3m", "film": "BaTiO3 R3m", "fit": 1}, "method": "One abrupt interface between two stoichiometric slabs in vacuum, at 0 K, with the film strained to the substrate. Indices are on the axes of each space group's standard setting. Each crystal was relaxed beforehand in r²SCAN+rVV10 in VASP. The learned potential PET-MAD ranked its faces and endings, and with D3 chose the arrangement, and but for magnetic metals and some other magnets set the film's thinning and inner displacements and each slab's far face, which DFT holds as they are. r²SCAN+rVV10 in our DFT code (PAW, 480 eV, dipole correction) relaxed up to 6 Å on each side of the interface, and the same atoms of each slab alone, for up to three pairs of endings. The values are those of the pair with the highest work of separation less the cost of its two cuts, which is the potential's less what the bare slabs gain in DFT. Band edges are those of the unstrained bulk crystals in HSE06, plus any spin–orbit shift from r²SCAN in VASP, lined up by the atoms' potentials in each slab's middle, and followed to the interface along any field there.", "check_against_measurements": {"summary": "The valence offsets were compared with published measurements on 103 pairs, whatever face was measured, and the conduction offsets on 40, many of them derived from measured gaps. They were 0.91 and 0.93 eV off (root mean square). Half of the valence offsets were within 0.38 eV, but 19 missed by over 1 eV, and the worst by 3.9 eV. Sorted afterwards, those with a face that is said to be made neutral by a partly filled plane, or with a warning of a field, did no better than predicting no change, and those with a gap of over 6 eV were about 1.2 eV off. The work and the dipole are unchecked. About a fifth of the library was added after this comparison: most of its magnets, ordered alloys and semimetals, every crystal of over 24 atoms, and those with Pr, Nd or a noble gas.", "properties": {"valence offset": {"bar": "missed, with a mean error in a change of 0.92 eV, against a bar of 0.35 and 1.76 for predicting no change", "least_change_taken_as_resolved": "0.95 eV"}, "conduction offset": {"bar": "missed, with a mean error in a change of 0.70 eV, against a bar of 0.35 and 1.42 for predicting no change", "least_change_taken_as_resolved": "0.95 eV"}}}, "warnings": ["Nothing tests how far the two crystals would react in time, or whether this interface could be grown. Other faces, endings or oxygen contents can give very different values."], "caution": "Some of these results are doubtful; see the notes after them.", "substrate": {"formula": "SrZrO3", "space_group": "Pm-3m", "lattice_lengths_A": [4.14, 4.14, 4.14], "face": "(110)", "cells_in_the_ending": 1, "outer_planes_before_relaxing": "O, SrZrO at 1.5 Å, O₂ at 2.9 Å (the cut goes through a plane of O₂, and leaves it partly filled, with O)", "on_the_relaxed_bare_face": "each element's outermost atom lies at a depth of 0.0 Å for O, 0.9 Å for Sr and 0.9 Å for Zr", "hse06_gap_eV": 4.85, "r2scan_rvv10_gap_without_spin_orbit_coupling_eV": 3.9, "spin_orbit_coupling_included": true, "bare_ionisation_energy_eV": 7.03, "bare_electron_affinity_eV": 2.18}, "film": {"formula": "BaTiO3", "space_group": "R3m", "lattice_lengths_A": [5.654, 5.654, 6.944], "face": "(11-20)", "cells_in_the_ending": 1, "outer_planes_before_relaxing": "O, BaTiO at 1.4 Å, O₂ at 2.8 Å (the cut goes through a plane of O₂, and leaves it partly filled, with O)", "on_the_relaxed_bare_face": "each element's outermost atom lies at a depth of 0.0 Å for O, 1.0 Å for Ba and 1.2 Å for Ti", "note": "The lattice lengths are the unstrained crystal's, and the bare levels the strained film's.", "hse06_gap_eV": 3.67, "r2scan_rvv10_gap_without_spin_orbit_coupling_eV": 2.6, "spin_orbit_coupling_included": true, "bare_ionisation_energy_eV": 6.95, "bare_electron_affinity_eV": 3.28}, "fit": "1 cell of BaTiO₃(11-20) on 1 of SrZrO₃(110), with [1-10-1] along [001], in 24.2 Å² and 70 atoms; the film is strained by +3.5% and +3.3% in the plane and −0.8% along its normal", "values": {"valence_offset_eV": -0.04, "conduction_offset_eV": -1.22, "work_of_separation_J_per_m2": 2.74, "shortest_distance_across_A": 2.04, "interface_dipole_eV": -0.12, "alignment": "between types I and II, as the two valence edges are nearly level"}, "standard_errors": {}, "definitions": {"valence_offset_eV": "The film's valence edge less the substrate's.", "conduction_offset_eV": "The film's conduction edge less the substrate's.", "work_of_separation_J_per_m2": "The energy to part the interface into two relaxed slabs, with the film still strained.", "shortest_distance_across_A": "The shortest distance between an atom of the substrate and one of the film.", "interface_dipole_eV": "How far joining raises the film's levels against the substrate's, from where a common vacuum level puts them."}, "search": ["the learned potential PET-MAD, with D3's dispersion, relaxed 32 placings, and has a work of separation of 2.77 J/m² for this one", "SrZrO₃ ends, before relaxing and in one cell of its face, in O, SrZrO at 1.5 Å, O₂ at 2.9 Å (the cut goes through a plane of O₂, and leaves it partly filled, with O)", "BaTiO₃ ends, before relaxing and in one cell of its face, in O, BaTiO at 1.4 Å, O₂ at 2.8 Å (the cut goes through a plane of O₂, and leaves it partly filled, with O)"], "other_endings": [], "bonding": "shortest distance across 2.04 Å (Ti–O, the film's atom first); contacts within 1.17 times their covalent radii and 0.7 Å of both atoms' shortest: Ti–O 4.1 per nm² at 2.04 Å, O–Zr 4.1 per nm² at 2.17 Å, O–Sr 8.3 per nm² at 2.69–2.76 Å, Ba–O 4.1 per nm² at 2.88 Å", "structure": {"cell_A": [[4.14, 0.0, 0.0], [0.0, 5.855, 0.0], [0.0, 0.0, 53.76]], "symbols": "O Sr Zr O O O Sr Zr O O O Sr Zr O O O Sr Zr O O O Sr Zr O O O Sr Zr O O O Sr Zr O O O Ba Ti O O O Ba Ti O O O Ba Ti O O O Ba Ti O O O Ba Ti O O O Ba Ti O O O Ba Ti O O", "substrate_atoms": 35, "positions_from_the_learned_potential_A": [[2.07, 4.83, 7.3], [0.0, 0.12, 8.16], [2.07, 3.13, 8.21], [0.0, 2.68, 8.01], [2.07, 1.16, 9.37], [2.07, 4.01, 9.97], [4.14, 3.08, 11.26], [2.07, 0.03, 11.05], [0.0, 5.76, 11.09], [2.07, 4.39, 12.57], [2.07, 1.46, 12.57], [0.0, 0.0, 14.03], [2.07, 2.93, 14.03], [0.0, 2.93, 14.03], [2.07, 1.46, 15.49], [2.07, 4.39, 15.49], [0.0, 2.93, 16.96], [2.07, 0.0, 16.96], [0.0, 0.0, 16.96], [2.07, 4.39, 18.42], [2.07, 1.46, 18.42], [0.0, 0.0, 19.88], [2.07, 2.93, 19.88], [0.0, 2.93, 19.88], [2.07, 1.46, 21.35], [2.07, 4.39, 21.35], [4.14, 3.1, 22.72], [2.07, 0.02, 22.83], [4.14, 5.78, 22.77], [2.06, 4.13, 24.04], [2.06, 1.22, 24.47], [0.04, 0.15, 25.83], [2.07, 2.97, 25.68], [4.13, 2.83, 25.69], [2.02, 4.53, 27.06], [2.05, 1.51, 46.46], [0.04, 2.93, 45.43], [2.17, 0.28, 45.24], [4.04, 5.76, 45.3], [2.05, 1.39, 43.81], [2.02, 4.22, 44.03], [0.05, 0.03, 42.51], [2.2, 3.07, 42.58], [4.03, 2.92, 42.57], [2.04, 4.31, 41.16], [2.04, 1.38, 41.13], [0.05, 3.0, 39.74], [2.19, 0.16, 39.74], [4.04, 5.84, 39.74], [2.04, 1.38, 38.36], [2.04, 4.31, 38.32], [0.05, 0.07, 36.94], [2.19, 3.09, 36.94], [4.04, 2.91, 36.94], [2.04, 4.31, 35.56], [2.04, 1.38, 35.52], [0.05, 3.0, 34.13], [2.19, 0.16, 34.13], [4.04, 5.84, 34.14], [2.04, 1.41, 32.77], [2.03, 4.32, 32.7], [0.06, 0.07, 31.34], [2.19, 3.06, 31.33], [4.03, 2.92, 31.33], [2.04, 4.31, 29.93], [2.03, 1.39, 29.95], [0.04, 3.0, 28.57], [2.2, 0.12, 28.54], [4.03, 0.01, 28.51], [2.03, 1.44, 27.23]], "relaxed_positions_A": [[2.07, 4.83, 7.3], [0.0, 0.12, 8.16], [2.07, 3.13, 8.21], [0.0, 2.68, 8.01], [2.07, 1.16, 9.37], [2.07, 4.01, 9.97], [4.14, 3.08, 11.26], [2.07, 0.03, 11.05], [0.0, 5.76, 11.09], [2.07, 4.39, 12.57], [2.07, 1.46, 12.57], [0.0, 0.0, 14.03], [2.07, 2.93, 14.03], [0.0, 2.93, 14.03], [2.07, 1.46, 15.49], [2.07, 4.39, 15.49], [0.0, 2.93, 16.96], [2.07, 0.0, 16.96], [0.0, 0.0, 16.96], [2.07, 4.39, 18.42], [2.07, 1.46, 18.42], [0.0, 0.0, 19.88], [2.07, 2.93, 19.88], [0.0, 2.93, 19.88], [2.07, 1.46, 21.35], [2.07, 4.39, 21.35], [4.14, 3.07, 22.74], [2.07, 0.02, 22.83], [4.14, 5.8, 22.79], [2.06, 4.15, 24.06], [2.06, 1.25, 24.46], [0.04, 0.13, 25.83], [2.07, 2.96, 25.69], [4.13, 2.86, 25.7], [2.02, 4.53, 27.08], [2.05, 1.48, 46.45], [0.04, 2.91, 45.42], [2.17, 0.26, 45.23], [4.04, 5.74, 45.28], [2.05, 1.37, 43.8], [2.02, 4.2, 44.02], [0.05, 0.0, 42.49], [2.2, 3.04, 42.56], [4.03, 2.9, 42.56], [2.04, 4.28, 41.15], [2.04, 1.35, 41.12], [0.05, 2.97, 39.73], [2.18, 0.14, 39.73], [4.04, 5.82, 39.73], [2.04, 1.36, 38.35], [2.04, 4.28, 38.31], [0.05, 0.04, 36.93], [2.18, 3.07, 36.93], [4.04, 2.89, 36.93], [2.04, 4.28, 35.54], [2.04, 1.35, 35.51], [0.05, 2.97, 34.12], [2.18, 0.14, 34.12], [4.04, 5.82, 34.12], [2.04, 1.4, 32.76], [2.03, 4.31, 32.7], [0.05, 0.05, 31.33], [2.19, 3.04, 31.32], [4.03, 2.91, 31.33], [2.04, 4.31, 29.93], [2.03, 1.4, 29.95], [0.05, 2.98, 28.58], [2.2, 0.1, 28.53], [4.04, 0.0, 28.51], [2.03, 1.44, 27.23]], "largest_force_eV_per_A": 0.007}, "notes_on_the_results": {"warnings": ["SrZrO₃'s bare levels, and so the dipole, are those of its partly filled plane, and may be far from a real surface's. So may the line-up, where the crystals hardly bond.", "In the slab of BaTiO₃, the elements' potentials have shifted from the bulk's by amounts that differ by 0.58 eV, and their mean places its edges.", "BaTiO₃'s bare levels, and so the dipole, are those of its partly filled plane, and may be far from a real surface's. So may the line-up, where the crystals hardly bond."]}, "run_times": ["structure search with the learned potential PET-MAD and D3 (70 atoms): 165 s on 16 vCPUs (AMD EPYC).", "r²SCAN+rVV10 potentials and edges of a bulk crystal in our DFT code, 2 runs (5 atoms): 4 to 8 s each on 16 vCPUs (AMD EPYC, Intel Xeon).", "HSE06 band edges of a bulk crystal in our DFT code, 2 runs (5 atoms): 6 to 7 s each on 16 vCPUs (AMD EPYC).", "r²SCAN+rVV10 relaxation of a slab in our DFT code, 3 runs (35 to 70 atoms): 48 to 137 s each on 16 vCPUs (AMD EPYC).", "r²SCAN+rVV10 single point of a slab in our DFT code, 3 runs (35 to 70 atoms): 16 to 71 s each on 16 vCPUs (AMD EPYC)."]}